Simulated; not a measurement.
{"material": "amorphous Si₆₇Al₂₅La₈ oxynitride with 11% N", "family": "silicate, aluminate and oxynitride glasses", "design": {"Al": 25, "Mg": 0, "Sr": 0, "La": 8, "Y": 0, "Sc": 0, "Ta": 0, "Ti": 0, "nitrogen": 11}, "nominal_atomic_percent": {"Si": 24.46, "Al": 9.13, "La": 2.92, "O": 56.51, "N": 6.98}, "method": "One small cell of this glass, which a learned potential quenched from the melt. r²SCAN in the DFT code relaxed the atoms without spin, in a cell whose volume the potential had set, and HSE06 was run on the result. A gap lies between a cell's highest filled and lowest empty levels at Γ, so tail and defect states count. The formation energy is from the elements' crystals and O₂ and N₂ molecules, with no correction. The quench is many orders of magnitude faster than any real melt's, and the glass has no hydrogen or pores, so a deposited film may be denser or lighter. This composition may crystallise, unmix or lose nitrogen when it is really melted.", "check_against_measurements": "None of these values has been checked against measurements.", "atoms_in_the_cell": {"Al": 7, "La": 3, "N": 6, "O": 46, "Si": 20}, "shows_crystalline_order": false, "formation_energy_ev_per_atom": -2.786, "r2scan_gap_ev": 3.626, "hse06_gap_ev": 5.117, "relaxation": {"converged": true, "steps": 15, "energy_change_ev": -0.278, "largest_force_left_ev_per_angstrom": 0.022}, "structure_from_the_learned_potential": {"cubic_cell_side_angstrom": 10.416, "positions_angstrom": {"Al": [[1.352, 9.735, 8.231], [1.397, 5.518, 5.519], [0.422, 9.282, 5.432], [0.217, 6.99, 8.022], [7.488, 4.579, 4.571], [1.279, 4.967, 10.12], [1.844, 7.236, 0.659]], "La": [[4.168, 2.591, 4.392], [9.262, 7.275, 2.978], [6.94, 2.197, 6.901]], "N": [[2.778, 8.473, 1.58], [0.185, 9.59, 9.834], [6.529, 8.82, 4.613], [0.131, 5.621, 6.82], [2.391, 3.208, 2.717], [9.126, 7.343, 9.037]], "O": [[9.159, 9.149, 4.815], [7.401, 0.905, 5.245], [0.697, 8.503, 7.099], [7.025, 8.866, 9.226], [3.653, 2.149, 0.595], [5.446, 8.203, 2.223], [9.322, 1.818, 10.066], [0.895, 1.131, 8.494], [2.217, 3.76, 9.433], [5.637, 0.407, 8.403], [6.546, 6.25, 9.366], [2.003, 5.528, 1.269], [8.84, 3.839, 8.324], [4.717, 9.358, 10.361], [8.027, 4.526, 2.879], [4.773, 4.287, 9.672], [8.458, 8.413, 1.176], [3.07, 4.578, 5.588], [10.162, 4.36, 0.121], [1.141, 1.448, 0.785], [2.454, 6.943, 5.465], [1.443, 6.611, 9.378], [2.637, 0.588, 2.693], [7.934, 0.165, 2.877], [3.747, 9.093, 4.04], [5.411, 0.317, 2.95], [3.584, 5.634, 3.356], [4.507, 1.149, 6.174], [0.783, 0.453, 6.049], [8.533, 3.956, 5.821], [6.043, 3.692, 5.001], [0.94, 5.366, 3.761], [7.093, 7.426, 7.051], [0.179, 7.413, 1.061], [4.31, 6.78, 0.223], [6.684, 0.541, 0.5], [5.962, 5.107, 1.392], [3.052, 10.044, 8.002], [8.937, 1.204, 7.359], [0.376, 2.996, 6.698], [7.673, 3.64, 0.258], [6.473, 2.502, 2.249], [3.941, 2.204, 8.387], [7.614, 6.351, 4.693], [5.124, 6.621, 5.421], [1.132, 8.987, 3.824]], "Si": [[6.697, 0.883, 2.086], [9.586, 8.28, 0.015], [4.35, 8.218, 1.02], [7.807, 10.019, 4.458], [7.475, 7.416, 8.657], [0.049, 1.459, 7.059], [6.594, 7.335, 5.509], [9.054, 3.42, 9.905], [5.268, 9.18, 3.526], [3.693, 6.023, 4.978], [2.194, 4.865, 2.785], [4.147, 0.748, 7.698], [5.426, 5.606, 10.348], [2.483, 9.38, 3.009], [9.69, 4.196, 6.931], [3.641, 3.108, 9.667], [2.421, 1.887, 1.684], [6.053, 10.0, 9.761], [7.062, 3.949, 1.717], [0.206, 0.857, 10.034]]}}, "structure_relaxed_by_dft": {"cubic_cell_side_angstrom": 10.416, "positions_angstrom": {"Al": [[1.321, 9.831, 8.08], [1.432, 5.457, 5.597], [0.482, 9.209, 5.458], [0.226, 6.982, 8.052], [7.505, 4.514, 4.516], [1.261, 5.049, 10.218], [1.61, 7.359, 0.832]], "La": [[4.104, 2.617, 4.496], [8.529, 7.471, 2.661], [6.969, 2.189, 6.893]], "N": [[2.791, 8.451, 1.656], [0.162, 9.657, 9.737], [6.619, 8.776, 4.617], [0.18, 5.57, 6.91], [2.523, 3.246, 2.633], [9.1, 7.389, 8.978]], "O": [[9.211, 9.109, 4.879], [7.489, 0.934, 5.18], [0.741, 8.424, 7.109], [6.87, 8.887, 8.932], [3.689, 2.113, 0.475], [5.48, 8.093, 2.286], [9.362, 1.855, 10.136], [0.927, 1.277, 8.542], [2.235, 3.877, 9.539], [5.552, 0.576, 8.585], [6.592, 6.255, 9.44], [1.815, 5.651, 1.403], [8.864, 3.774, 8.294], [4.768, 9.265, 0.032], [8.045, 4.511, 2.817], [4.828, 4.255, 9.589], [8.159, 8.556, 0.795], [3.133, 4.606, 5.64], [10.117, 4.443, 0.087], [1.195, 1.411, 0.825], [2.401, 6.944, 5.461], [1.354, 6.713, 9.528], [2.811, 0.641, 2.669], [8.031, 10.367, 2.866], [3.829, 9.135, 4.069], [5.53, 0.239, 2.913], [3.562, 5.667, 3.375], [4.633, 1.093, 6.221], [0.844, 0.325, 6.303], [8.516, 3.973, 5.824], [6.063, 3.625, 4.946], [0.978, 5.165, 3.907], [7.122, 7.222, 7.016], [10.355, 7.667, 1.16], [4.343, 6.68, 0.299], [6.784, 0.435, 0.488], [5.956, 4.981, 1.394], [3.052, 10.079, 8.028], [8.945, 1.167, 7.387], [0.354, 2.967, 6.573], [7.655, 3.653, 0.175], [6.695, 2.379, 2.231], [3.76, 2.303, 8.236], [7.516, 6.286, 4.614], [5.075, 6.678, 5.412], [1.235, 9.2, 3.883]], "Si": [[6.826, 0.766, 2.066], [9.506, 8.411, 10.306], [4.35, 8.111, 1.075], [7.9, 9.998, 4.516], [7.448, 7.404, 8.615], [0.042, 1.486, 7.117], [6.579, 7.265, 5.505], [9.076, 3.434, 9.884], [5.339, 9.153, 3.544], [3.656, 6.062, 4.975], [2.176, 4.868, 2.837], [4.133, 0.801, 7.73], [5.453, 5.538, 10.351], [2.57, 9.457, 3.043], [9.695, 4.179, 6.91], [3.627, 3.134, 9.605], [2.514, 1.908, 1.638], [6.036, 9.966, 9.761], [7.112, 3.86, 1.675], [0.254, 0.907, 10.041]]}}, "run_times": ["a learned potential's quench at 7 K/ps in LAMMPS, 4 melts to a run, 4 runs (400 atoms): 2,613 to 4,106 s each on 4 vCPUs (AMD EPYC).", "a learned potential's quench of 6 small cells in LAMMPS (82 atoms): 188 s on 4 vCPUs (AMD EPYC).", "r²SCAN relaxation, 6 runs (77 to 82 atoms): 41 to 92 s each on 16 vCPUs (Intel Xeon).", "r²SCAN single point, 6 runs (77 to 82 atoms): 8 to 21 s each on 16 vCPUs (Intel Xeon).", "HSE06 single point, 6 runs (77 to 82 atoms): 20 to 44 s each on 16 vCPUs (Intel Xeon)."]}